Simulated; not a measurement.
{"material": "Pbcn MgNb₂O₆(100) on Pnma LaFeO₃(110)", "family": "junctions of semiconductors and insulators", "design": {"substrate": "LaFeO3", "film": "MgNb2O6", "fit": 1}, "method": "One abrupt interface between two stoichiometric slabs in vacuum, at 0 K, with the film strained to the substrate. Indices are on the axes of each space group's standard setting. Each crystal was relaxed beforehand in r²SCAN+rVV10 in VASP. The learned potential PET-MAD ranked its faces and endings, and with D3 chose the arrangement, and but for magnetic metals and some other magnets set the film's thinning and inner displacements and each slab's far face, which DFT holds as they are. r²SCAN+rVV10 in our DFT code (PAW, 480 eV, dipole correction) relaxed up to 6 Å on each side of the interface, and the same atoms of each slab alone, for up to three pairs of endings. The values are those of the pair with the highest work of separation less the cost of its two cuts, which is the potential's less what the bare slabs gain in DFT. Band edges are those of the unstrained bulk crystals in HSE06, plus any spin–orbit shift from r²SCAN in VASP, lined up by the atoms' potentials in each slab's middle, and followed to the interface along any field there.", "check_against_measurements": {"summary": "The valence offsets were compared with published measurements on 103 pairs, whatever face was measured, and the conduction offsets on 40, many of them derived from measured gaps. They were 0.91 and 0.93 eV off (root mean square). Half of the valence offsets were within 0.38 eV, but 19 missed by over 1 eV, and the worst by 3.9 eV. Sorted afterwards, those with a face that is said to be made neutral by a partly filled plane, or with a warning of a field, did no better than predicting no change, and those with a gap of over 6 eV were about 1.2 eV off. The work and the dipole are unchecked. About a fifth of the library was added after this comparison: most of its magnets, ordered alloys and semimetals, every crystal of over 24 atoms, and those with Pr, Nd or a noble gas.", "properties": {"valence offset": {"bar": "missed, with a mean error in a change of 0.92 eV, against a bar of 0.35 and 1.76 for predicting no change", "least_change_taken_as_resolved": "0.95 eV"}, "conduction offset": {"bar": "missed, with a mean error in a change of 0.70 eV, against a bar of 0.35 and 1.42 for predicting no change", "least_change_taken_as_resolved": "0.95 eV"}}}, "warnings": ["HSE06 can miss a magnet's gap by over 1 eV. It makes those of iron(III)'s and chromium(III)'s oxides too wide, and those of manganese(II)'s compounds too narrow.", "Only those faces of MgNb₂O₆ that have small cells were tried, so it may have one of lower energy.", "Nothing tests how far the two crystals would react in time, or whether this interface could be grown. Other faces, endings or oxygen contents can give very different values."], "caution": "Some of these results are doubtful; see the notes after them.", "substrate": {"formula": "LaFeO3", "space_group": "Pnma", "lattice_lengths_A": [5.544, 7.82, 5.533], "face": "(110)", "cells_in_the_ending": 1, "outer_planes_before_relaxing": "LaO₂, O at 0.4 Å, Fe₂ at 1.2 Å, LaO₃ at 2.2 Å (the cut goes through a plane of La₂O₅, and leaves it partly filled, with LaO₂)", "on_the_relaxed_bare_face": "each element's outermost atom lies at a depth of 0.0 Å for La, 0.1 Å for O and 1.0 Å for Fe", "space_group_note": "The group is that without the spins. The cell was relaxed in a magnetic order of lower symmetry.", "hse06_gap_eV": 3.66, "r2scan_rvv10_gap_without_spin_orbit_coupling_eV": 1.7, "spin_orbit_coupling_included": false, "bare_ionisation_energy_eV": 5.78, "bare_electron_affinity_eV": 2.12}, "film": {"formula": "MgNb2O6", "space_group": "Pbcn", "lattice_lengths_A": [14.157, 5.684, 5.014], "face": "(100)", "cells_in_the_ending": 1, "outer_planes_before_relaxing": "Mg, O₄ at 1.2 Å, Nb₂ at 2.3 Å (the cut goes through a plane of Mg₂, and leaves it partly filled, with Mg)", "on_the_relaxed_bare_face": "each element's outermost atom lies at a depth of 0.0 Å for Mg, 0.5 Å for O and 1.9 Å for Nb", "note": "The lattice lengths are the unstrained crystal's, and the bare levels the strained film's.", "hse06_gap_eV": 5.18, "r2scan_rvv10_gap_without_spin_orbit_coupling_eV": 4.09, "spin_orbit_coupling_included": true, "bare_ionisation_energy_eV": 5.41, "bare_electron_affinity_eV": 0.23}, "fit": "2 cells of MgNb₂O₆(100) on 1 of LaFeO₃(110), with [010] along [001], in 53.0 Å² and 188 atoms; the film is strained by −2.7% and −4.4% in the plane and +3.7% along its normal", "values": {"valence_offset_eV": -0.8, "conduction_offset_eV": 0.73, "work_of_separation_J_per_m2": 1.97, "shortest_distance_across_A": 1.96, "interface_dipole_eV": -1.16, "alignment": "straddling (type I), with the lower conduction edge in LaFeO₃ and the higher valence edge in LaFeO₃"}, "standard_errors": {"work_of_separation_J_per_m2": 0.03, "valence_offset_eV": 0.06, "conduction_offset_eV": 0.06, "interface_dipole_eV": 0.11, "shortest_distance_across_A": 0.01}, "definitions": {"valence_offset_eV": "The film's valence edge less the substrate's.", "conduction_offset_eV": "The film's conduction edge less the substrate's.", "work_of_separation_J_per_m2": "The energy to part the interface into two relaxed slabs, with the film still strained.", "shortest_distance_across_A": "The shortest distance between an atom of the substrate and one of the film.", "interface_dipole_eV": "How far joining raises the film's levels against the substrate's, from where a common vacuum level puts them.", "standard_errors": "Rough allowances for tied endings, a field in a slab, charge in r²SCAN's bands or a semimetal's gap on the k-mesh. They aren't statistical, and leave out the method's own error."}, "search": ["the learned potential PET-MAD, with D3's dispersion, relaxed 96 placings of 3 pairs of endings, and has a work of separation of 2.08 J/m² for this one", "LaFeO₃ ends, before relaxing and in one cell of its face, in LaO₂, O at 0.4 Å, Fe₂ at 1.2 Å, LaO₃ at 2.2 Å (the cut goes through a plane of La₂O₅, and leaves it partly filled, with LaO₂)", "MgNb₂O₆ ends, before relaxing and in one cell of its face, in Mg, O₄ at 1.2 Å, Nb₂ at 2.3 Å (the cut goes through a plane of Mg₂, and leaves it partly filled, with Mg)", "the potential has no spin, and was given Ga in place of Fe"], "other_endings": ["in the same DFT with LaFeO₃ ending in another arrangement of the same planes, which ranks 0.02 J/m² behind: valence offset −0.72 eV, conduction offset +0.81 eV, dipole −1.33 eV and work of separation 1.90 J/m², with a bare ionisation energy of 6.02 eV for LaFeO₃ and Mg–O nearest across (its joined cell's furthest atom, of O, moved 0.63 Å)", "in the same DFT with LaFeO₃ ending in LaO₂, O at 0.5 Å, Fe₂ at 1.3 Å, LaO₃ at 2.3 Å (the cut goes through a plane of La₂O₅, and leaves it partly filled, with LaO₂), which ranks 0.03 J/m² behind: valence offset −0.69 eV, conduction offset +0.84 eV, dipole −1.39 eV and work of separation 1.94 J/m², with a bare ionisation energy of 6.12 eV for LaFeO₃ and Mg–O nearest across (its joined cell's furthest atom, of O, moved 0.55 Å)", "another pair of endings ties with the first, in this ranking or in the potential's alone, so its values could have come first"], "bonding": "shortest distance across 1.96 Å (Mg–O, the film's atom first); contacts within 1.17 times their covalent radii and 0.7 Å of both atoms' shortest: Mg–O 5.7 per nm² at 1.96–2.06 Å, O–La 5.7 per nm² at 2.40–2.58 Å", "magnetism": ["bulk LaFeO₃ is antiferromagnetic, with 4.0 µB on Fe, which came lowest from 4 collinear starts in VASP's r²SCAN before it was relaxed, by 93 meV for each magnetic atom; longer and non-collinear orders weren't tried, and the real crystal's may differ", "in our DFT code's spheres, which differ from VASP's, its magnetic atoms nearest the interface have 3.5 to 3.6 µB on Fe, against 3.4 to 3.6 µB on Fe at the bare face; inside the slab they have 3.7 to 3.8 µB on Fe", "LaFeO₃'s cells are counted as magnetic ones, and its slab's moments needn't cancel", "LaFeO₃'s edges leave out spin–orbit coupling", "with spins started as in the bulk, the joined cell has 0.0 µB, and its parts 0.0"], "moments_of_the_structures_atoms_bohr_magnetons": [-0.2, -0.18, -0.02, -0.19, -3.41, -3.49, -0.03, -0.01, -0.08, 0.12, -0.04, -0.06, -0.0, -0.08, 3.69, 3.67, 0.01, -0.0, 0.0, -0.03, -0.03, -0.02, 0.0, -0.06, -3.77, -3.74, -0.0, -0.0, 0.01, 0.01, 0.0, 0.01, -0.0, -0.0, 3.78, 3.78, 0.0, 0.0, -0.0, -0.0, 0.01, 0.0, -0.0, -0.01, -3.78, -3.78, -0.0, 0.0, -0.02, 0.0, -0.01, 0.01, 0.0, -0.0, 3.77, 3.75, 0.05, -0.0, 0.02, 0.01, 0.0, 0.03, 0.0, 0.0, -3.75, -3.68, 0.08, 0.0, -0.01, 0.11, 0.03, 0.07, 0.0, 0.05, 3.46, 3.55, 0.17, 0.0, 0.16, 0.11, 0.0, -0.0, 0.0, 0.0, -0.0, -0.0, 0.0, -0.0, -0.0, -0.0, -0.0, 0.0, 0.0, -0.0, -0.0, -0.0, -0.0, 0.0, 0.0, -0.0, -0.0, 0.0, 0.0, 0.0, 0.0, -0.0, -0.0, -0.0, -0.0, 0.0, 0.0, -0.0, -0.0, -0.0, -0.0, 0.0, 0.0, 0.0, 0.0, -0.0, 0.0, 0.0, 0.0, 0.0, 0.0, 0.0, -0.0, -0.0, 0.0, 0.0, 0.0, 0.0, 0.0, 0.0, -0.0, -0.0, 0.0, 0.0, -0.0, -0.0, -0.0, -0.0, -0.0, -0.0, -0.0, 0.0, 0.0, -0.0, -0.0, -0.0, -0.0, 0.0, 0.0, 0.0, -0.0, 0.0, 0.0, 0.0, -0.0, -0.0, -0.0, -0.0, -0.0, 0.0, 0.0, -0.0, -0.0, -0.0, -0.0, 0.0, 0.0, 0.0, 0.0, 0.0, 0.0, 0.0, 0.0, 0.0, 0.0, 0.0, -0.0, 0.0, 0.0, 0.0, 0.0, 0.0, 0.0, 0.0], "structure": {"cell_A": [[5.533, 0.0, 0.0], [0.0, 9.585, 0.0], [0.0, 0.0, 56.0]], "symbols": "O O La O Fe Fe O La O O O O La O Fe Fe O La O O O O La O Fe Fe O La O O O O La O Fe Fe O La O O O O La O Fe Fe O La O O O O La O Fe Fe O La O O O O La O Fe Fe O La O O O O La O Fe Fe O La O O Mg O O O O Nb Nb O O O O Nb Nb O O O O Mg Mg O O O O Nb Nb O O O O Nb Nb O O O O Mg Mg O O O O Nb Nb O O O O Nb Nb O O O O Mg Mg O O O O Nb Nb O O O O Nb Nb O O O O Mg Mg O O O O Nb Nb O O O O Nb Nb O O O O Mg Mg O O O O Nb Nb O O O O Nb Nb O O O O Mg", "substrate_atoms": 80, "positions_from_the_learned_potential_A": [[5.28, 5.75, 7.61], [2.24, 7.22, 8.27], [3.23, 5.1, 7.88], [3.8, 2.83, 8.24], [2.81, 1.77, 9.31], [0.54, 6.74, 8.88], [1.46, 0.59, 9.69], [2.94, 8.13, 10.24], [2.2, 3.08, 10.48], [4.01, 5.29, 10.06], [1.21, 5.62, 10.25], [5.32, 7.96, 10.1], [5.39, 3.29, 10.29], [4.1, 0.93, 10.4], [0.16, 0.1, 11.11], [2.65, 4.8, 11.27], [1.52, 8.72, 12.11], [0.01, 6.51, 12.25], [0.38, 1.68, 12.29], [4.02, 3.74, 12.37], [1.23, 4.41, 12.57], [3.09, 6.44, 12.36], [2.83, 1.57, 12.55], [4.29, 8.92, 12.62], [2.77, 8.02, 13.51], [0.0, 3.22, 13.51], [1.21, 7.07, 14.31], [2.73, 4.91, 14.5], [2.35, 0.07, 14.58], [4.33, 2.06, 14.61], [1.56, 2.78, 14.67], [5.12, 4.77, 14.7], [5.5, 9.51, 14.78], [3.97, 7.36, 14.97], [0.0, 6.41, 15.77], [2.77, 1.62, 15.77], [1.56, 5.46, 16.57], [0.04, 3.31, 16.77], [0.41, 8.05, 16.84], [3.97, 0.46, 16.87], [1.21, 1.18, 16.93], [3.18, 3.17, 16.96], [2.8, 7.91, 17.04], [4.33, 5.76, 17.23], [2.77, 4.81, 18.03], [0.0, 0.02, 18.03], [1.21, 3.86, 18.83], [2.73, 1.71, 19.03], [2.35, 6.45, 19.1], [4.33, 8.44, 19.13], [1.56, 9.16, 19.19], [5.12, 1.57, 19.23], [5.5, 6.31, 19.3], [3.97, 4.16, 19.49], [5.53, 3.19, 20.3], [2.79, 8.02, 20.3], [1.54, 2.27, 21.07], [0.01, 0.08, 21.28], [0.36, 4.82, 21.39], [4.08, 6.89, 21.19], [1.35, 7.41, 21.53], [3.13, 0.02, 21.49], [2.74, 4.76, 21.41], [4.32, 2.53, 21.77], [2.73, 1.71, 22.62], [5.46, 6.45, 22.53], [1.23, 0.76, 23.36], [2.63, 8.17, 23.59], [2.28, 3.36, 23.55], [4.09, 5.37, 23.28], [1.16, 5.76, 24.09], [5.03, 8.14, 23.36], [5.4, 3.26, 23.77], [4.07, 1.02, 24.21], [5.52, 9.53, 24.55], [2.85, 5.13, 24.62], [1.08, 8.54, 25.57], [5.42, 6.3, 26.32], [4.02, 4.14, 25.65], [3.29, 6.92, 25.53], [3.65, 1.06, 48.39], [5.25, 0.32, 47.9], [3.92, 7.6, 47.85], [1.28, 7.36, 47.42], [2.34, 0.18, 47.45], [0.7, 1.03, 46.57], [2.87, 8.18, 46.5], [1.17, 9.06, 45.29], [2.45, 1.86, 45.27], [5.18, 1.89, 45.16], [3.96, 9.08, 45.15], [0.14, 8.2, 43.9], [3.5, 1.01, 43.87], [5.14, 0.17, 42.94], [4.01, 7.37, 42.95], [1.22, 7.38, 42.7], [2.4, 0.2, 42.7], [0.84, 0.99, 41.54], [2.77, 8.18, 41.54], [2.38, 1.78, 40.37], [1.2, 8.95, 40.38], [4.0, 8.99, 40.13], [5.13, 1.8, 40.13], [3.47, 0.97, 39.19], [0.12, 8.15, 39.19], [3.93, 7.31, 37.95], [5.2, 0.12, 37.95], [2.43, 0.12, 37.78], [1.16, 7.31, 37.78], [2.88, 8.15, 36.54], [0.7, 0.96, 36.54], [2.37, 1.79, 35.61], [1.23, 8.99, 35.6], [3.97, 8.96, 35.35], [5.15, 1.78, 35.36], [5.53, 8.18, 34.19], [3.6, 0.99, 34.2], [5.17, 0.21, 33.04], [3.98, 7.38, 33.03], [1.24, 7.36, 32.79], [2.37, 0.17, 32.79], [0.71, 1.03, 31.85], [2.87, 8.19, 31.88], [1.21, 9.07, 30.62], [2.44, 1.87, 30.58], [5.26, 1.87, 30.42], [3.95, 9.02, 30.46], [0.11, 8.24, 29.27], [3.51, 0.95, 29.21], [5.12, 0.13, 28.31], [4.02, 7.33, 28.19], [1.15, 7.35, 28.06], [2.46, 0.25, 27.96], [2.53, 8.17, 26.97], [3.65, 5.85, 48.39], [5.25, 5.12, 47.9], [3.92, 2.81, 47.85], [1.28, 2.56, 47.42], [2.34, 4.97, 47.45], [0.7, 5.82, 46.57], [2.87, 3.39, 46.5], [1.17, 4.27, 45.29], [2.45, 6.65, 45.27], [5.18, 6.68, 45.16], [3.96, 4.29, 45.15], [0.14, 3.4, 43.9], [3.5, 5.8, 43.87], [5.14, 4.96, 42.94], [4.01, 2.57, 42.95], [1.22, 2.59, 42.7], [2.4, 5.0, 42.7], [0.84, 5.78, 41.54], [2.77, 3.38, 41.54], [2.38, 6.57, 40.37], [1.2, 4.16, 40.38], [4.0, 4.2, 40.13], [5.13, 6.59, 40.13], [3.47, 5.76, 39.19], [0.12, 3.36, 39.19], [3.93, 2.52, 37.95], [5.2, 4.92, 37.95], [2.43, 4.92, 37.78], [1.16, 2.52, 37.78], [2.88, 3.36, 36.54], [0.7, 5.76, 36.54], [2.37, 6.59, 35.61], [1.23, 4.2, 35.6], [3.97, 4.16, 35.35], [5.15, 6.57, 35.36], [5.53, 3.38, 34.19], [3.6, 5.78, 34.2], [5.17, 5.0, 33.04], [3.98, 2.59, 33.03], [1.24, 2.57, 32.79], [2.37, 4.96, 32.79], [0.71, 5.79, 31.83], [2.9, 3.4, 31.84], [1.2, 4.27, 30.55], [2.39, 6.68, 30.59], [5.16, 6.64, 30.46], [3.94, 4.26, 30.44], [0.21, 3.37, 29.1], [3.44, 5.79, 29.25], [5.1, 4.95, 28.28], [4.08, 2.54, 28.31], [1.23, 2.76, 27.75], [2.42, 5.09, 27.94], [2.94, 3.41, 27.08]], "relaxed_positions_A": [[5.28, 5.75, 7.61], [2.24, 7.22, 8.27], [3.23, 5.1, 7.88], [3.8, 2.83, 8.24], [2.81, 1.77, 9.31], [0.54, 6.74, 8.88], [1.46, 0.59, 9.69], [2.94, 8.13, 10.24], [2.2, 3.08, 10.48], [4.01, 5.29, 10.06], [1.21, 5.62, 10.25], [5.32, 7.96, 10.1], [5.39, 3.29, 10.29], [4.1, 0.93, 10.4], [0.16, 0.1, 11.11], [2.65, 4.8, 11.27], [1.52, 8.72, 12.11], [0.01, 6.51, 12.25], [0.38, 1.68, 12.29], [4.02, 3.74, 12.37], [1.23, 4.41, 12.57], [3.09, 6.44, 12.36], [2.83, 1.57, 12.55], [4.29, 8.92, 12.62], [2.77, 8.02, 13.51], [0.0, 3.22, 13.51], [1.21, 7.07, 14.31], [2.73, 4.91, 14.5], [2.35, 0.07, 14.58], [4.33, 2.06, 14.61], [1.56, 2.78, 14.67], [5.12, 4.77, 14.7], [5.5, 9.51, 14.78], [3.97, 7.36, 14.97], [0.0, 6.41, 15.77], [2.77, 1.62, 15.77], [1.56, 5.46, 16.57], [0.04, 3.31, 16.77], [0.41, 8.05, 16.84], [3.97, 0.46, 16.87], [1.21, 1.18, 16.93], [3.18, 3.17, 16.96], [2.8, 7.91, 17.04], [4.33, 5.76, 17.23], [2.77, 4.81, 18.03], [0.0, 0.02, 18.03], [1.21, 3.86, 18.83], [2.73, 1.71, 19.03], [2.35, 6.45, 19.1], [4.33, 8.44, 19.13], [1.56, 9.16, 19.19], [5.12, 1.57, 19.23], [5.5, 6.31, 19.3], [3.97, 4.16, 19.49], [5.54, 3.19, 20.31], [2.79, 8.03, 20.32], [1.56, 2.27, 21.11], [0.0, 0.09, 21.29], [0.37, 4.81, 21.43], [4.09, 6.87, 21.2], [1.34, 7.42, 21.56], [3.14, 0.01, 21.53], [2.73, 4.74, 21.4], [4.32, 2.54, 21.79], [2.76, 1.68, 22.72], [5.46, 6.46, 22.57], [1.15, 0.79, 23.4], [2.59, 8.14, 23.63], [2.28, 3.39, 23.61], [4.02, 5.41, 23.3], [1.11, 5.78, 24.13], [5.03, 8.16, 23.39], [5.43, 3.28, 23.74], [3.99, 1.02, 24.19], [5.46, 9.55, 24.6], [2.83, 5.07, 24.67], [1.09, 8.53, 25.58], [5.44, 6.3, 26.31], [4.13, 4.11, 25.65], [3.31, 6.92, 25.55], [3.66, 1.05, 48.4], [5.26, 0.32, 47.91], [3.93, 7.6, 47.86], [1.29, 7.35, 47.43], [2.35, 0.17, 47.46], [0.71, 1.02, 46.58], [2.88, 8.17, 46.51], [1.18, 9.05, 45.3], [2.46, 1.85, 45.28], [5.19, 1.88, 45.17], [3.97, 9.07, 45.16], [0.15, 8.19, 43.91], [3.51, 1.0, 43.88], [5.15, 0.16, 42.95], [4.02, 7.36, 42.95], [1.23, 7.38, 42.71], [2.41, 0.2, 42.71], [0.85, 0.98, 41.55], [2.78, 8.17, 41.55], [2.39, 1.77, 40.38], [1.21, 8.95, 40.39], [4.01, 8.99, 40.14], [5.14, 1.79, 40.14], [3.48, 0.96, 39.2], [0.13, 8.15, 39.2], [3.94, 7.31, 37.96], [5.21, 0.12, 37.96], [2.44, 0.12, 37.79], [1.17, 7.3, 37.79], [2.89, 8.15, 36.55], [0.71, 0.96, 36.55], [2.38, 1.79, 35.62], [1.24, 8.98, 35.61], [3.98, 8.95, 35.36], [5.16, 1.77, 35.37], [5.54, 8.17, 34.2], [3.61, 0.98, 34.21], [5.18, 0.2, 33.05], [3.99, 7.38, 33.04], [1.25, 7.36, 32.8], [2.38, 0.16, 32.8], [0.72, 1.03, 31.86], [2.89, 8.19, 31.88], [1.22, 9.07, 30.63], [2.44, 1.88, 30.59], [5.26, 1.88, 30.44], [3.96, 9.03, 30.48], [0.13, 8.23, 29.28], [3.51, 0.96, 29.22], [5.14, 0.13, 28.34], [4.03, 7.33, 28.22], [1.17, 7.34, 28.07], [2.46, 0.23, 27.98], [2.55, 8.16, 26.99], [3.66, 5.85, 48.4], [5.26, 5.11, 47.91], [3.93, 2.8, 47.86], [1.29, 2.56, 47.43], [2.35, 4.96, 47.46], [0.71, 5.82, 46.58], [2.88, 3.38, 46.51], [1.18, 4.26, 45.3], [2.46, 6.64, 45.28], [5.19, 6.67, 45.17], [3.97, 4.28, 45.16], [0.15, 3.4, 43.91], [3.51, 5.79, 43.88], [5.15, 4.95, 42.95], [4.02, 2.57, 42.95], [1.23, 2.58, 42.71], [2.41, 4.99, 42.71], [0.85, 5.77, 41.55], [2.78, 3.38, 41.55], [2.39, 6.56, 40.38], [1.21, 4.15, 40.39], [4.01, 4.19, 40.14], [5.14, 6.58, 40.14], [3.48, 5.75, 39.2], [0.13, 3.35, 39.2], [3.94, 2.51, 37.96], [5.21, 4.91, 37.96], [2.44, 4.91, 37.79], [1.17, 2.51, 37.79], [2.89, 3.35, 36.55], [0.71, 5.75, 36.55], [2.38, 6.58, 35.62], [1.24, 4.19, 35.61], [3.98, 4.16, 35.36], [5.16, 6.56, 35.37], [5.54, 3.38, 34.2], [3.61, 5.77, 34.21], [5.18, 4.99, 33.05], [3.99, 2.58, 33.04], [1.25, 2.57, 32.8], [2.38, 4.95, 32.8], [0.71, 5.79, 31.84], [2.92, 3.4, 31.85], [1.22, 4.29, 30.56], [2.4, 6.68, 30.6], [5.15, 6.65, 30.48], [3.95, 4.27, 30.46], [0.24, 3.36, 29.12], [3.44, 5.77, 29.25], [5.12, 4.95, 28.3], [4.1, 2.53, 28.32], [1.28, 2.74, 27.8], [2.46, 5.08, 27.9], [2.99, 3.39, 27.08]], "largest_force_eV_per_A": 0.049}, "notes_on_the_results": {"warnings": ["LaFeO₃'s bare levels, and so the dipole, are those of its partly filled plane, and may be far from a real surface's. So may the line-up, where the crystals hardly bond.", "MgNb₂O₆'s bare levels, and so the dipole, are those of its partly filled plane, and may be far from a real surface's. So may the line-up, where the crystals hardly bond."]}, "run_times": ["structure search with the learned potential PET-MAD and D3 (188 atoms): 698 s on 16 vCPUs (AMD EPYC).", "r²SCAN+rVV10 potentials and edges of a bulk crystal in our DFT code, 2 runs (20 to 36 atoms): 7 to 11 s each on 16 vCPUs (AMD EPYC).", "HSE06 band edges of a bulk crystal in our DFT code (20 atoms): 29 s on 16 vCPUs (AMD EPYC).", "HSE06 band edges of a bulk crystal in our DFT code (36 atoms): 15 s on 60 vCPUs (AMD EPYC).", "r²SCAN+rVV10 relaxation of a slab in our DFT code, 7 runs (80 to 188 atoms): 70 to 2,019 s each on 16 vCPUs (AMD EPYC, Intel Xeon).", "r²SCAN+rVV10 single point of a slab in our DFT code, 7 runs (80 to 188 atoms): 48 to 311 s each on 16 vCPUs (AMD EPYC)."]}